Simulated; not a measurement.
{"series": "Competing phases: a (101) superlattice of rutile TiO₂ and GeO₂, stress-free", "what_changes": "the number of planes of each", "about": "These values are gathered from the members' own records, and the series may have further members that aren't given here. A pair of members is compared in the methods that have both. The methods disagree on it if two put it in opposite orders, each by more than any stated margin, and it's otherwise too close to tell if one is within that margin. Signs are counted likewise. A percentage is null where the mean size is within the margin. Agreement between methods doesn't show that they're right.", "quantities": [{"quantity": "its energy over the compounds into which it could split, in meV per formula unit", "methods_and_checks": ["DFT in VASP at 0 K, in small ordered cells, from structures that the learned potential PET-MAD proposed. Each functional has its own relaxations, but for HSE06, which is on the r²SCAN+rVV10 structures. For such cells it has no check against measurements."], "members": [{"member": "3 and 1", "r²SCAN+rVV10": 54.9, "PBEsol": 49.9, "LDA": 55.0, "HSE06": 55.9}, {"member": "2 and 1", "r²SCAN+rVV10": 67.3, "PBEsol": 60.8, "LDA": 67.8, "HSE06": 68.3}, {"member": "1 and 1", "r²SCAN+rVV10": 115.2, "PBEsol": 114.5, "LDA": 122.3, "HSE06": 117.2}, {"member": "2 and 2", "r²SCAN+rVV10": 61.7, "PBEsol": 54.5, "LDA": 60.1, "HSE06": 62.6}, {"member": "1 and 3", "r²SCAN+rVV10": 65.5, "PBEsol": 64.0, "LDA": 68.2, "HSE06": 67.1}], "agreement": {"margin": 1.5, "all methods": {"on_each_member's_sign": {"agree": 5, "disagree": 0}, "on_each_pair's_order": {"agree": 9, "disagree": 1}}, "PBEsol against r²SCAN+rVV10": {"on_each_member's_sign": {"agree": 5, "disagree": 0}, "on_each_pair's_order": {"agree": 9, "disagree": 1}, "mean_difference": -4.18, "mean_absolute_difference_as_percent_of_the_mean_size": 5.7, "mean_absolute_difference_in_changes_between_members_as_percent_of_their_mean_size": 14.3}, "LDA against r²SCAN+rVV10": {"on_each_member's_sign": {"agree": 5, "disagree": 0}, "on_each_pair's_order": {"agree": 9, "disagree": 0, "too_close_to_tell": 1}, "mean_difference": 1.76, "mean_absolute_difference_as_percent_of_the_mean_size": 3.3, "mean_absolute_difference_in_changes_between_members_as_percent_of_their_mean_size": 15.8}, "HSE06 against r²SCAN+rVV10": {"on_each_member's_sign": {"agree": 5, "disagree": 0}, "on_each_pair's_order": {"agree": 9, "disagree": 0, "too_close_to_tell": 1}, "mean_difference": 1.3, "mean_absolute_difference_as_percent_of_the_mean_size": 1.8, "mean_absolute_difference_in_changes_between_members_as_percent_of_their_mean_size": 2.2}}}]}